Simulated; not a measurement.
{"formula": "SnAtCl", "space_group": "Pnma", "property": "orbital make-up of the electronic states", "method": {"name": "r²SCAN+rVV10, with Löwdin's projections of the states", "program": "our DFT code", "known_error": "In our tests on 61 crystals, our DFT code and VASP agreed within 0.05 eV on a centre and 1 point on a share nine times in ten, but another choice of orbitals often changes a share by 10 to 60% of itself, and typically moves a centre by 0.1 eV, or by 0.3 for an early metal's d and 0.7 for a metal's p."}, "notes": ["Our DFT code projects the states on free atoms' orbitals, made orthogonal by Löwdin's method, and our own script averages over energy, so counts and shares are approximate.", "A shell's centre is the mean energy of the middle 80% of its filled states, over all its element's atoms, and its marks are the means around their 10% and 90% points. Its count includes its share of the bonds, so a formally empty shell has one too.", "Energies are from the valence-band top, and states are counted down to −17 eV. A shell may have gaps between its marks, so its centre is a mean and needn't be a level. Weight in a distant band can pull a mark far out, and the centre too.", "The shares of the highest filled and the lowest empty state are means over any states that are degenerate with them. Those within 0.3 eV can differ, since a flatter band nearby can outweigh that state.", "The rest of the states lies in shells that aren't named, such as most elements' outer s, or in no orbital, as between the atoms.", "These states are calculated without spin–orbit coupling, which would split At 6p and Sn 5p.", "The remaining notes are on the crystal's structure and ground state.", "Nearly all the compounds of At from which the hull is built are copies of like elements' compounds, so a missing competing phase is likelier than usual.", "Spin–orbit coupling, left out unless a result names it, is strong in At. In our r²SCAN tests it raised four astatides' formation energies by 0.2 eV per At atom, lowered KAtF₄'s by as much, and narrowed the astatides' gaps by up to 0.9 eV.", "The gap in r²SCAN+rVV10 is typically 20 to 30% too narrow, by our tests.", "With spin–orbit coupling a gap in r²SCAN+rVV10 is usually too narrow, so it needn't be nearer the real one than the gap without."], "values": {"filled_shells": {"Sn 5s": {"electrons_per_atom": 1.9, "centre_eV": -5.28, "lower_mark_eV": -7.4, "upper_mark_eV": -0.6}, "Sn 5p": {"electrons_per_atom": 1.6, "centre_eV": null, "lower_mark_eV": null, "upper_mark_eV": -0.8}, "At 6p": {"electrons_per_atom": 5.1, "centre_eV": -1.47, "lower_mark_eV": -3.8, "upper_mark_eV": -0.4}, "Cl 3p": {"electrons_per_atom": 5.4, "centre_eV": -3.13, "lower_mark_eV": -5.2, "upper_mark_eV": -1.5}}, "shares_within_0.3_eV_of_the_valence_band_top_percent": {"At 6p": 64, "Sn 5s": 17, "Cl 3p": 10, "Sn 5p": 8, "the rest": 1}, "shares_within_0.3_eV_of_the_conduction_band_bottom_percent": {"Sn 5p": 74, "At 6p": 10, "Cl 3p": 3, "Sn 5s": 2, "the rest": 11}, "shares_of_the_highest_filled_state_percent": {"At 6p": 70, "Sn 5s": 17, "Cl 3p": 7, "Sn 5p": 6, "the rest": 1}, "shares_of_the_lowest_empty_state_percent": {"Sn 5p": 76, "At 6p": 8, "Cl 3p": 2, "Sn 5s": 2, "the rest": 12}}, "structure": {"cell": {"a": 8.631, "b": 4.443, "c": 10.313}, "sites": [["Sn", "4c", 0.1392, 0.25, 0.1469], ["At", "4c", 0.4913, 0.25, 0.8333], ["Cl", "4c", 0.3591, 0.25, 0.4476]], "relaxed_in": "r²SCAN+rVV10", "starting_structure": "a guess, made by putting other elements into another crystal's structure, with its cell estimated from like compounds, by learned potentials and a fit to DFT's volumes"}, "ground_state": {"method": "r²SCAN+rVV10", "program": "our DFT code", "energy_above_hull_meV_per_atom": 0, "magnetic_order": "none"}, "notes_on_the_results": {"notes": ["Part of Sn 5p lies far down, among the s bands, which pull its lower mark down to −13.0 eV, and can pull its centre too, which comes out at −3.67 eV, so neither is given as a value."]}, "run_times": {"this_property": ["Our DFT code, r²SCAN+rVV10 single point with density of states (12 atoms, 54 k-points, 546-point k-mesh for the density of states): 68 s on 16 vCPUs (Intel Xeon)."]}}